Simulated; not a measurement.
{"property": "nucleation of a metal on a surface: a small cluster, flat against heaped", "metal": "W", "atoms": 6, "substrate": "bare rutile TiO₂(110)", "series": ["W clusters on bare rutile TiO₂(110), by the number of atoms", "Clusters of 6 atoms on bare rutile TiO₂(110), by the metal", "Clusters of 6 W atoms, by the substrate"], "slab": "The slab was cut from the bulk crystal, with 3 trilayers, of which the lowest is held. Its back has split water, which stands in for the crystal below. Its cell has 126 atoms. Binding on this face swings with the number of layers. The slab's highest filled level lies in its lower half, about 0.3 eV inside the upper half's gap.", "method": "Plane-wave PAW DFT, with a dipole correction, a 2×2 k-mesh and 0.03 eV of Gaussian smearing, from which the energies are extrapolated to none. r²SCAN+rVV10 (cutoff 570 eV) chose the structures. PBEsol (510 eV) and rev-vdW-DF2 (510 eV) relaxed those again wherever they give a value, with no wider search. All are on r²SCAN+rVV10's lattice. HSE06+D3(BJ) (510 eV) gives single points on r²SCAN+rVV10's structures. In the DFT code each final energy had a search for lower electronic states with collinear spins, which doesn't try every magnetic order. There is no spin–orbit, zero-point or thermal term, and no vibrations were calculated. The free atom is in each method's lowest state, which needn't be the real atom's.", "search": "The learned potentials PET-MAD-S v1.6.0 and PET-OMat-S v1.0.0 (with D3) and a third one relaxed 550 random, grown and altered starts, and any that split or came within 4.3 Å of its periodic image was dropped. r²SCAN+rVV10 at 450 eV on a 1×1 k-mesh shifted off Γ began to relax 23 of their low structures, and went on with 7, of which 4 had the full settings. A potential also chose some of the relaxations' steps, but every structure here ends on DFT's own forces (at most 0.06 eV/Å, or 0.08 in the other relaxed methods).", "definitions": "A cluster is heaped if an atom sits on top of others, or stands over 1.2 Å above one and clearly further from the slab, so an upright one counts. Any other is called flat, and can be tilted, puckered or even three-dimensional. Either may be a saddle. One under which a bond of the slab has parted counts apart, as reacted. Reactions, alloying and defects weren't searched for. But for their difference, the energies are of the lower of flat and heaped, and a positive binding is a gain.", "known_errors": "This method missed our own marks against measurements. In r²SCAN+rVV10, dimers' binding on metals had a median error of 47% (0.09 eV; always guessing the measured median gives 34%), too strong in 6 of 14, with the right sign in 10 of 11 changes over 0.1 eV. Lone atoms' binding, nearly all on metals, had a median error of 26% (0.53 eV; always guessing the measured median gives 15%), too strong in 21 of 26, with the right sign in 48 of 62 changes over 0.1 eV. Whether the flat cluster of six is the lower gave the observed wetting in 50 of 59 pairs, and wrongly said 'wets' in 9 and 'does not wet' in 0, while guessing that metals alone are wetted gets 50. No nitride, silica or passivated face was among these. A search of twice the effort from another seed, on 25 random pairs of this sort, ended over 0.1 eV lower for 8 of 129 structures and as much higher for 1 (by at most 1.2 eV, or 11% of that one's binding against free atoms). It found 6 forms that the first hadn't, and missed 3. With a denser mesh (and a metal one layer thicker) or a wider sheet, the binding per atom of 12 clusters of four against free atoms moved by at most 0.09 eV (2%). Heaped less flat moved by at most 0.11 eV (10% of its mean size), but for one case whose new search missed the lowest heap, by 2.0 eV.", "doubts": ["Some of these results are doubtful; see the notes after them."], "note": "Its flat form's atoms differ in height by 1.1 Å, so that form isn't a level layer.", "energies_eV": {"heaped less flat, for the whole cluster (positive if flat is lower)": {"r²SCAN+rVV10": -2.29, "PBEsol": -2.29, "rev-vdW-DF2": -2.28, "HSE06+D3(BJ)": -2.0}, "binding per atom, against lone adatoms": {"r²SCAN+rVV10": 1.96, "PBEsol": 2.16, "rev-vdW-DF2": 1.97, "HSE06+D3(BJ)": 2.37}, "binding of the last atom, against a lone adatom": {"r²SCAN+rVV10": 2.19, "PBEsol": 2.15, "rev-vdW-DF2": 2.09}, "energy per atom over the bulk metal": {"r²SCAN+rVV10": 2.48, "PBEsol": 2.35, "rev-vdW-DF2": 2.26}, "binding per atom, against free atoms": {"r²SCAN+rVV10": 5.88, "PBEsol": 6.79, "rev-vdW-DF2": 6.47, "HSE06+D3(BJ)": 5.66}, "binding against two clusters, of 4 and 2 atoms": {"r²SCAN+rVV10": 3.62, "PBEsol": 3.84, "rev-vdW-DF2": 3.9, "HSE06+D3(BJ)": 3.54}, "binding against two clusters, of 3 and 3 atoms": {"r²SCAN+rVV10": 4.79, "PBEsol": 4.88, "rev-vdW-DF2": 4.37}}, "agreement_on_the_sign": {"heaped less flat, for the whole cluster (positive if flat is lower)": "all 4 methods agree", "binding per atom, against lone adatoms": "all 4 methods agree"}, "structures_in_r²SCAN+rVV10": {"surface_cell_ang": [[10.97, 0.0], [3.31, 10.46]], "flat": {"shape": "planar", "raised_atoms": 0, "distances_between_neighbours_ang": [2.38, 2.4, 2.44, 2.48, 2.51, 2.61, 2.69, 2.84, 3.13], "each_atom's_nearest_in_the_slab_ang": ["O 2.01", "O 2.09", "O 2.00, O 2.18", "O 2.00, O 2.10, O 2.23", "O 2.24, Ti 2.47", "O 1.95"], "heights_over_the_clean_slab's_highest_atom_but_H_ang": [0.6, 0.93, 0.58, 0.58, 1.13, 1.7], "largest_move_of_a_slab_atom_but_H_ang": 0.49, "bader_charge_e": 3.29, "atoms'_Hirshfeld_moments_muB": [0.0, 0.0, 0.0, 0.0, 0.0, -0.1], "moment_of_the_cell_muB": 1.6, "work_function_eV": 4.08, "binding_within_the_cluster_lifted_off_and_frozen_eV": 19.81, "binding_of_that_frozen_cluster_to_the_slab_eV": 13.16, "distance_to_its_periodic_image_ang": 5.7, "atoms_from_its_middle_ang": ["W 1.08 2.46 -0.32", "W 0.45 -0.60 0.01", "W 2.72 0.65 -0.34", "W -1.28 1.15 -0.34", "W -2.34 -1.06 0.21", "W -0.63 -2.60 0.78"], "nearest_slab_atoms_ang": ["O 0.00 -3.60 -0.77", "O 2.69 0.54 -2.33", "O -1.30 0.87 -2.32", "O 1.19 2.73 -2.30", "O 0.31 -1.16 -2.00", "O -1.12 3.16 -0.91", "O 4.76 0.03 -0.83", "O -3.41 1.49 -0.93", "O -3.70 -1.08 -1.57", "O 1.20 4.78 -0.88", "O 2.53 -1.68 -0.89", "Ti -1.61 -1.15 -2.14", "Ti 0.71 0.82 -2.24", "Ti 3.19 2.53 -2.27", "Ti -2.58 2.50 -2.41", "Ti 3.85 -1.16 -2.25", "Ti -0.16 4.30 -2.18", "O -2.22 -3.03 -2.16", "Ti 1.47 -2.82 -2.06", "O 5.10 2.36 -2.02"]}, "heaped": {"shape": "three-dimensional", "raised_atoms": 2, "distances_between_neighbours_ang": [2.4, 2.4, 2.49, 2.49, 2.5, 2.51, 2.51, 2.7, 2.84, 2.85, 2.85], "each_atom's_nearest_in_the_slab_ang": ["O 2.05, O 2.21, O 2.24", "O 2.05, O 2.21, O 2.24", "Ti 3.85", "O 2.10, O 2.14, O 2.40", "O 3.86", "O 2.10, O 2.14, O 2.41"], "heights_over_the_clean_slab's_highest_atom_but_H_ang": [0.71, 0.71, 2.59, 0.7, 2.43, 0.7], "largest_move_of_a_slab_atom_but_H_ang": 0.39, "bader_charge_e": 3.06, "atoms'_Hirshfeld_moments_muB": [-0.1, -0.1, -0.3, -0.2, 0.0, -0.2], "moment_of_the_cell_muB": 0.5, "work_function_eV": 3.47, "binding_within_the_cluster_lifted_off_and_frozen_eV": 22.72, "binding_of_that_frozen_cluster_to_the_slab_eV": 12.53, "distance_to_its_periodic_image_ang": 7.3, "atoms_from_its_middle_ang": ["W 1.61 -0.58 -0.59", "W -0.07 1.71 -0.59", "W -0.52 -0.38 1.28", "W -0.46 -2.01 -0.61", "W 1.49 1.09 1.12", "W -2.05 0.17 -0.61"], "nearest_slab_atoms_ang": ["O 0.21 1.77 -2.62", "O 1.75 -0.33 -2.63", "O -2.30 -0.09 -2.68", "O -0.78 -2.17 -2.68", "O 1.45 -2.66 -1.32", "O -2.10 2.19 -1.32", "O 3.72 -1.02 -1.23", "O 0.15 3.85 -1.23", "O -0.80 -4.30 -1.24", "O -4.34 0.54 -1.24", "Ti -0.26 -0.19 -2.56", "Ti 0.43 -3.85 -2.66", "Ti -3.54 1.57 -2.66", "Ti 2.91 -2.05 -2.74", "Ti -1.07 3.39 -2.74", "Ti -2.71 -1.99 -2.60", "Ti 2.23 1.63 -2.74"]}}, "states_in_HSE06+D3(BJ)": {"flat": {"moment_of_the_cell_muB": 2.0, "work_function_eV": 3.83}, "heaped": {"moment_of_the_cell_muB": 2.0, "work_function_eV": 3.17}, "clean slab": {"band_edges_from_the_vacuum_on_a_2x2_mesh_through_Gamma_eV": [-8.27, -4.88]}, "D3's_part_of_heaped_less_flat_which_can_jump_with_coordination_eV": 0.4}, "lone_adatom": {"binding_against_the_free_atom_eV": {"r²SCAN+rVV10": 3.92, "PBEsol": 4.64, "rev-vdW-DF2": 4.5, "HSE06+D3(BJ)": 3.29}, "in_r²SCAN+rVV10": {"each_atom's_nearest_in_the_slab_ang": ["O 1.80, O 1.82"], "heights_over_the_clean_slab's_highest_atom_but_H_ang": [0.9], "largest_move_of_a_slab_atom_but_H_ang": 0.57, "bader_charge_e": 1.41, "atoms'_Hirshfeld_moments_muB": [2.0], "moment_of_the_cell_muB": 2.5, "work_function_eV": 4.56}}, "free_atom's_unpaired_electrons": {"r²SCAN+rVV10": 6.0, "PBEsol": 6.0, "rev-vdW-DF2": 6.0, "HSE06+D3(BJ)": 6.0}, "bulk_metal_cohesive_energy_eV": {"r²SCAN+rVV10": 8.35, "PBEsol": 9.14, "rev-vdW-DF2": 8.73}, "clean_slab_in_r²SCAN+rVV10": {"band_edges_from_the_vacuum_on_a_2x2_mesh_through_Gamma_eV": [-7.53, -5.3]}, "other_runs": "Those of the lone adatom, the clean slab and the other references are in this pair's record of two atoms, and each smaller cluster's in its own.", "notes_on_the_results": {"doubts": ["With 1, 2 and 3 W a reacted structure lies lower in r²SCAN+rVV10, so the intact ones that the energies use are only metastable.", "The program questioned the state or energy of the lone adatom in HSE06+D3(BJ) (changed_filling, excitonic_instability), the heaped cluster of 5 in r²SCAN+rVV10 (reoriented_spins), the flat cluster in HSE06+D3(BJ) (excitonic_instability), the heaped cluster in PBEsol (unconfirmed_state) and the heaped cluster in HSE06+D3(BJ) (changed_filling, excitonic_instability, unconfirmed_state)."]}, "run_times": ["relaxations with a learned potential, and not DFT, 5 runs (132 atoms): 2 to 48 s each on one shared H100.", "search for a cluster's structures on the learned potential PET-MAD-S v1.6.0 (132 atoms): 1,270 s on 8 vCPUs (Intel Xeon).", "search for a cluster's structures on the learned potential PET-OMat-S v1.0.0 (132 atoms): 1,140 s on 8 vCPUs (AMD EPYC).", "r²SCAN+rVV10 points of a first look at a cluster, in the DFT code, 10 runs (132 atoms): 397 to 1,094 s each on 8 vCPUs (AMD EPYC, Intel Xeon).", "r²SCAN+rVV10 points of a first look at a cluster (first steps chosen on PET-MAD-S v1.6.0, corrected to them), in the DFT code, 8 runs (132 atoms): 493 to 1,134 s each on 8 vCPUs (AMD EPYC, AMD EPYC 9755, Intel Xeon).", "r²SCAN+rVV10 points of a first look at a cluster (first steps chosen on PET-OMat-S v1.0.0, corrected to them), in the DFT code, 5 runs (132 atoms): 540 to 1,157 s each on 8 vCPUs (AMD EPYC, AMD EPYC 9755, Intel Xeon).", "r²SCAN+rVV10 points that relax a cluster (first steps chosen on PET-MAD-S v1.6.0, corrected to them), in the DFT code, 4 runs (132 atoms): 356 to 2,273 s each on 8 vCPUs (AMD EPYC, Intel Xeon).", "r²SCAN+rVV10 points that relax a cluster, in the DFT code, 2 runs (132 atoms): 1,165 to 3,823 s each on 8 vCPUs (Intel Xeon).", "r²SCAN+rVV10 points that relax a cluster (first steps chosen on PET-OMat-S v1.0.0, corrected to them), in the DFT code (132 atoms): 2,175 s on 8 vCPUs (Intel Xeon).", "r²SCAN+rVV10 points that relax a cluster, with the search for lower states (first steps chosen on PET-MAD-S v1.6.0, corrected to them), in the DFT code, 2 runs (132 atoms): 1,760 to 2,773 s each on 16 vCPUs (AMD EPYC, Intel Xeon).", "r²SCAN+rVV10 points that relax a cluster, with the search for lower states (first steps chosen on PET-OMat-S v1.0.0, corrected to them), in the DFT code (132 atoms): 6,152 s on 16 vCPUs (Intel Xeon).", "r²SCAN+rVV10 points that relax a cluster, with the search for lower states, in the DFT code (132 atoms): 1,729 s on 16 vCPUs (AMD EPYC).", "PBEsol points that relax a cluster, with the search for lower states (first steps chosen on PET-MAD-S v1.6.0, corrected to them), in the DFT code, 2 runs (132 atoms): 689 to 3,782 s each on 16 vCPUs (AMD EPYC, Intel Xeon).", "rev-vdW-DF2 points that relax a cluster, with the search for lower states (first steps chosen on PET-MAD-S v1.6.0, corrected to them), in the DFT code, 2 runs (132 atoms): 1,040 to 1,656 s each on 16 vCPUs (AMD EPYC, Intel Xeon).", "HSE06+D3(BJ) single point of a cluster on its slab, with the search for lower states, in the DFT code, 2 runs (132 atoms): 278 to 420 s each on one H100.", "r²SCAN+rVV10 single points of a cluster lifted off its slab, with the search for lower states, in the DFT code, 2 runs (6 atoms): 781 to 1,104 s each on 8 vCPUs (Intel Xeon)."]}